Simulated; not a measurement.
{"formula": "Ca2InVO6", "space_group": "P2_1/c", "property": "orbital make-up of the electronic states", "method": {"name": "r²SCAN, with Löwdin's projections of the states", "program": "our DFT code", "known_error": "In our tests on 61 crystals, our DFT code and VASP agreed within 0.05 eV on a centre and 1 point on a share nine times in ten, but another choice of orbitals often changes a share by 10 to 60% of itself, and typically moves a centre by 0.1 eV, or by 0.3 for an early metal's d and 0.7 for a metal's p."}, "notes": ["Our DFT code projects the states on free atoms' orbitals, made orthogonal by Löwdin's method, and our own script averages over energy, so counts and shares are approximate.", "A shell's centre is the mean energy of the middle 80% of its filled states, over all its element's atoms, and its marks are the means around their 10% and 90% points. Its count includes its share of the bonds, so a formally empty shell has one too.", "What a shell has below the lowest energy that is counted, as in the 2s bands of N, O and F, is left out, so its count can be short.", "Energies are from the valence-band top, and states are counted down to −12 eV, or −17 for In 5s. A shell may have gaps between its marks, so its centre is a mean and needn't be a level. Weight in a distant band can pull a mark far out, and the centre too.", "The shares of the highest filled and the lowest empty state are means over any states that are degenerate with them. Those within 0.3 eV can differ, since a flatter band nearby can outweigh that state.", "The rest of the states lies in shells that aren't named, such as most elements' outer s, or in no orbital, as between the atoms. Most metals' empty p shells aren't projected on, so their neighbours' counts and shares take in part of that weight.", "The empty d shell of Ca is projected on for the shares, and not for the counts.", "The d shell of Ca is wide enough to take in part of the neighbours' states, so its weight in the filled states can be too high.", "These states are calculated without spin–orbit coupling, which would split In 5p.", "The remaining notes are on the crystal's structure and ground state.", "In our tests on thirteen oxides of pentavalent V, the gap in r²SCAN was from 13% narrower than the measured one to 30% wider, and more often wider."], "structure": {"cell": {"a": 5.404, "b": 5.593, "c": 9.45, "beta": 125.08}, "sites": [["Ca", "4e", 0.2346, 0.0553, 0.7485], ["In", "2a", 0, 0, 0], ["V", "2d", 0.5, 0, 0.5], ["O", "4e", 0.172, 0.1861, 0.4534], ["O", "4e", 0.2641, 0.7207, 0.446], ["O", "4e", 0.3634, 0.0323, 0.2677]], "relaxed_in": "r²SCAN", "starting_structure": "a guess, made by putting other elements into a known structure and scaling its cell"}, "values": {"filled_shells": {"In 5s": {"electrons_per_atom": 0.5, "centre_eV": -5.23, "lower_mark_eV": -8.8, "upper_mark_eV": -2.9}, "In 5p": {"electrons_per_atom": 0.7, "centre_eV": -3.22, "lower_mark_eV": -4.2, "upper_mark_eV": -1.1}, "V 3d": {"electrons_per_atom": 2.8, "centre_eV": -3.33, "lower_mark_eV": -4.4, "upper_mark_eV": -1.9}, "O 2p": {"electrons_per_atom": 5.0, "centre_eV": -1.79, "lower_mark_eV": -4.0, "upper_mark_eV": -0.2}}, "shares_within_0.3_eV_of_the_valence_band_top_percent": {"O 2p": 94, "Ca 3d": 2, "V 3d": 1, "the rest": 2}, "shares_within_0.3_eV_of_the_conduction_band_bottom_percent": {"V 3d": 73, "O 2p": 20, "Ca 3d": 2, "In 5p": 1, "In 5s": 1, "the rest": 3}, "shares_of_the_highest_filled_state_percent": {"O 2p": 96, "Ca 3d": 1, "the rest": 3}, "shares_of_the_lowest_empty_state_percent": {"V 3d": 73, "O 2p": 15, "In 5s": 5, "Ca 3d": 2, "the rest": 5}}, "ground_state": {"method": "r²SCAN", "program": "our DFT code", "energy_above_hull_meV_per_atom": 89, "magnetic_order": "none"}, "run_times": {"this_property": ["Our DFT code, r²SCAN single point with density of states, 2 runs (20 atoms, 100 k-points, 700-point k-mesh for the density of states): 34 s each on 16 vCPUs (AMD EPYC).", "Of these, the runs added for the analysis of the shells (methods run: r²SCAN) used 9.1 vCPU-minutes.", "Of these, the runs added for the analysis of the band edges (methods run: r²SCAN) used 9.1 vCPU-minutes.", "A calculation may also rest on runs that weren't added for it."]}}